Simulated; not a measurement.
{"series": "Reactions of RuCl4 in the gas: insertion at Ru–Cl", "what_changes": "the other molecule", "about": "These values are gathered from the members' own records, and the series may have further members that aren't given here. A pair of members is compared in the methods that have both. The methods disagree on it if two put it in opposite orders, each by more than any stated margin, and it's otherwise too close to tell if one is within that margin. Signs are counted likewise. A percentage is null where the mean size is within the margin. Agreement between methods doesn't show that they're right.", "quantities": [{"quantity": "the reaction's enthalpy at 298 K, in kJ/mol", "methods_and_checks": ["Single points in def2-TZVPD in PySCF, on ωB97X-D3(BJ) structures (or in a few cases ωB97X-V's) that the learned potential OrbMol-v2 proposed, with harmonic thermal terms. Each is one reaction of free molecules in the gas, which was listed by rule, and the pair may react faster in another way. Against measurements on small molecules, ωB97M-V missed three of our five marks. Its reaction enthalpies are off by 7 kJ/mol on average (8%) in 27 cases with no transition metal, which passed, and by 20 (24%) in 14 with one, which missed. Its 16 rates of abstraction are off threefold on average, which passed. Its 12 other rates are off twentyfold, and their changes between like cases by 106%, which missed. The worst are its only two of transition metals: Ti(NMe2)4 with NH3 is ten million times too slow, for no known reason, and Fe(CO)4 with H2, which changes spin, 20,000 times too fast. Its 20 activation energies are off by 7 kJ/mol (42%), which missed. In that order CCSD(T), which lacks that Ti case, is off by 6%, 16%, elevenfold, eightfold and 21%. Four more cases have no calculated rate. Nearly all the rates are of silanes and germanes, and none is of Mo, W, Ru, Rh or Ir, nor of an exchange between centres, a silylation, an addition to an oxo or a transfer of O."], "members": [{"member": "RuCl4 + SiCl2 → Ru(SiCl3)Cl3", "note": "Its own record has doubts.", "ωB97M-V": -273.1, "PW6B95-D3(BJ)": -274.4, "PBE0-D3(BJ)": -289.9, "r²SCAN-D4": -286.4}, {"member": "RuCl4 + SiF2 → Ru(SiClF2)Cl3", "note": "Its own record has doubts.", "ωB97M-V": -265.7, "PW6B95-D3(BJ)": -268.0, "PBE0-D3(BJ)": -283.2, "r²SCAN-D4": -287.1}, {"member": "RuCl4 + SiH2 → Ru(SiH2Cl)Cl3 (Ru(SiH2Cl)Cl3 as a triplet)", "note": "Its own record has doubts.", "ωB97M-V": -367.1, "PW6B95-D3(BJ)": -369.2, "PBE0-D3(BJ)": -384.5, "r²SCAN-D4": -379.9}], "agreement": {"margin": 4.0, "all methods": {"on_each_member's_sign": {"agree": 3, "disagree": 0}, "on_each_pair's_order": {"agree": 2, "disagree": 0, "too_close_to_tell": 1}}, "PW6B95-D3(BJ) against ωB97M-V": {"on_each_member's_sign": {"agree": 3, "disagree": 0}, "on_each_pair's_order": {"agree": 3, "disagree": 0}, "mean_difference": -1.9, "mean_absolute_difference_as_percent_of_the_mean_size": 0.6, "mean_absolute_difference_in_changes_between_members_as_percent_of_their_mean_size": 1.0}, "PBE0-D3(BJ) against ωB97M-V": {"on_each_member's_sign": {"agree": 3, "disagree": 0}, "on_each_pair's_order": {"agree": 3, "disagree": 0}, "mean_difference": -17.2, "mean_absolute_difference_as_percent_of_the_mean_size": 5.7, "mean_absolute_difference_in_changes_between_members_as_percent_of_their_mean_size": 0.7}, "r²SCAN-D4 against ωB97M-V": {"on_each_member's_sign": {"agree": 3, "disagree": 0}, "on_each_pair's_order": {"agree": 2, "disagree": 0, "too_close_to_tell": 1}, "mean_difference": -15.8, "mean_absolute_difference_as_percent_of_the_mean_size": 5.2, "mean_absolute_difference_in_changes_between_members_as_percent_of_their_mean_size": 8.5}}}]}